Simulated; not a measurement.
{"formula": "PbBiF7", "space_group": "P2_1", "property": "effective masses", "method": {"name": "r²SCAN without spin–orbit coupling or phonons, as the bare bands' conductivity masses, averaged over each edge's carriers at 300 K", "program": "The DFT code and BoltzTraP2 26.3.1", "known_error": "In our tests against HSE06 with spin–orbit coupling, r²SCAN's mean masses were 8% off for the electrons of 12 semiconductors and 13% off for the holes of nine, which were mostly too light."}, "notes": ["A carrier's mass is the harmonic mean over directions.", "The distance to the next band is the least at one k-point, among the states within 0.1 eV of the edge.", "Spin–orbit coupling on its heavy atoms can change the masses markedly.", "Coordinates of k are in the reciprocal axes of the conventional cell.", "The remaining notes are on the crystal's structure and ground state.", "The gap of a halide in r²SCAN is typically 25 to 35% too narrow, by our tests."], "caution": "The crystal's structure or ground state is in some doubt; see the notes after the results.", "structure": {"cell": {"a": 6.22, "b": 5.734, "c": 8.472, "beta": 101.46}, "sites": [["Pb", "2a", 0.196, 0, 0.2753], ["Bi", "2a", 0.3389, 0.9874, 0.8171], ["F", "2a", 0.01, 0.2127, 0.7351], ["F", "2a", 0.0852, 0.6985, 0.7289], ["F", "2a", 0.132, 0.9952, 0.0238], ["F", "2a", 0.2528, 0.9922, 0.5223], ["F", "2a", 0.3636, 0.3175, 0.274], ["F", "2a", 0.4836, 0.8147, 0.2852], ["F", "2a", 0.4535, 0.6761, 0.9731]], "relaxed_in": "r²SCAN", "starting_structure": "a guess, made by putting other elements into another crystal's structure, and relaxing or resizing it with learned potentials"}, "values": {"electron_mass_mₑ": 1.0, "electron_masses_by_direction_mₑ": {"at 12° from the normal to the bc plane": 0.76, "along b": 0.9, "at 12° from c": 2.0}, "electron_density_of_states_mass_mₑ": 1.3, "effective_density_of_conduction_states_at_300_K_per_cm3": 3.7e+19, "conduction_bottom_at": "zone-boundary point k = (0.5, 0, −0.5)", "distance_to_the_next_conduction_band_eV": 0.39, "hole_mass_mₑ": 0.84, "hole_masses_by_direction_mₑ": {"at 7° from the normal to the ab plane": 0.39, "along b": 1.6, "at 7° from a": 2.5}, "hole_density_of_states_mass_mₑ": 1.1, "effective_density_of_valence_states_at_300_K_per_cm3": 3.1e+19, "valence_top_at": "Γ", "distance_to_the_next_valence_band_eV": 1.32}, "ground_state": {"method": "r²SCAN", "program": "dft", "energy_above_hull_meV_per_atom": 0, "magnetic_order": "none"}, "notes_on_the_results": {"notes": ["The remaining notes are on the crystal's structure and ground state.", "Learned potentials relaxed some other structures of this formula and put them higher, and DFT didn't calculate them, so one may still be lower."]}, "run_times": {"this_property": ["r²SCAN single point with band energies, 6 runs (18 atoms, 36 k-points): from 9 s (bands at 63 k-points) to 38 s (bands at 289 k-points) on 16 vCPUs, summing to 2.1 min.", "r²SCAN single point with band energies (18 atoms, 36 k-points, bands at 1 k-point): 21 s on 4 vCPUs (Intel Xeon).", "BoltzTraP2, band interpolation and Boltzmann transport (18 atoms, 4 bands, 635 irreducible k-points): 32 s on 4 vCPUs (AMD EPYC).", "Together these used 37 vCPU-minutes."]}}